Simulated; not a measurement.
{"formula": "Na3Ca2SbO6", "space_group": "Fddd", "property": "band gap", "method": {"name": "HSE06, without phonons or spin–orbit coupling, but for the values that name the coupling", "program": "dft", "known_error": "In our tests on crystals other than halides to which it gave 4 to 6 eV, HSE06 missed 14 measured band gaps by 0.4 eV on average, nearly always too narrow, and 28 edges of absorption by as much, either way."}, "notes": ["The change that spin–orbit coupling makes to the gap is from HSE06 made self-consistent with it.", "Coordinates of k are in the reciprocal axes of the conventional cell."], "caution": "The crystal's structure or ground state is in some doubt; see the notes after the results.", "structure": {"origin_choice": 2, "cell": {"a": 6.603, "b": 9.487, "c": 19.638}, "sites": [["Na", "8a", 0.125, 0.125, 0.125], ["Na", "16g", 0.125, 0.125, 0.2886], ["Ca", "16g", 0.125, 0.125, 0.4555], ["Sb", "8b", 0.125, 0.125, 0.625], ["O", "16f", 0.125, 0.4124, 0.125], ["O", "32h", 0.0916, 0.3726, 0.8013]], "relaxed_in": "r²SCAN", "starting_structure": "a guess, made by putting other elements into another crystal's structure, and relaxing or resizing it with learned potentials"}, "values": {"band_gap_eV": 4.57, "gap_type": "indirect", "valence_top_at": "zone-boundary point k = (0, 1, 1)", "conduction_bottom_at": "Γ", "least_direct_gap_eV": 4.72, "least_direct_gap_at": "Γ", "band_gap_with_spin_orbit_eV": 4.57, "least_direct_gap_with_spin_orbit_eV": 4.72}, "ground_state": {"method": "r²SCAN", "program": "dft", "energy_above_hull_meV_per_atom": 0, "band_gap_eV": 3.52, "band_gap_with_spin_orbit_eV": 3.53, "magnetic_order": "none"}, "notes_on_the_results": {"notes": ["The remaining notes are on the crystal's structure and ground state.", "Learned potentials relaxed some other structures of this formula and put them higher, and DFT didn't calculate them, so one may still be lower."]}, "run_times": {"this_property": ["HSE06 single point with band energies, 2 runs (24 atoms): 14 s (25 k-points, bands at 4 k-points) and 17 s (15 k-points, bands at 1 k-point) on 16 vCPUs.", "HSE06+SOC single point with band energies (24 atoms, 15 k-points, bands at 1 k-point): 38 s on 32 vCPUs (AMD EPYC).", "Together these used 29 vCPU-minutes."]}}